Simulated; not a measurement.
{"material": "Li2RhAl", "structure_type": "space group F-43m", "space_group": "F-43m (216)", "method": "Plane-wave PAW DFT, on a perfect, fully ordered crystal. r²SCAN, PBEsol and RPBE each relaxed it at 0 K within its space group, and searched its primitive cell for a lower electronic or magnetic state. Each keeps its own lattice. The main method is r²SCAN, whose lattice and moments any further method takes, with no such search. Spin–orbit coupling is left out unless it's named. The values are thermal means at 295 K over the interpolated bands' Fermi surface, of both spins. ρλ is the resistivity times the mean free path if every state has the same path, and at equal specularity and reflection a lower one usually means that walls and grain boundaries cost less. Its mean is that of the mean conductivity. The ballistic conductance is per area of the named plane. Sheets are counted in the double-zone scheme where the space group sticks bands together. A separate HSE06 run did search for a lower state, and the doubts give its result. These values have no lab check of their own.", "conventional_cell_by_method": {"r²SCAN": {"a_A": 5.9607}, "PBEsol": {"a_A": 5.9366}, "RPBE": {"a_A": 6.0567}}, "primitive_cell_in_r²SCAN": {"vectors_A": [[0.0, 2.9803, 2.9803], [2.9803, 0.0, 2.9803], [2.9803, 2.9803, 0.0]], "fractional_sites": [["Li", 0.0, 0.0, 0.0], ["Li", 0.25, 0.25, 0.25], ["Rh", 0.5, 0.5, 0.5], ["Al", 0.75, 0.75, 0.75]]}, "by_method": {"r²SCAN": {"rho_lambda_1e-16_ohm_m2": 9.61, "ballistic_conductance_1e15_S_m2": {"(001)": 0.804, "(110)": 0.76, "(111)": 0.766, "mean over all planes": 0.78}, "area_of_both_spins_per_A2": 31.8, "mean_speed_1e5_m_s": 8.84, "states_per_eV_and_atom": 0.302}, "PBEsol": {"rho_lambda_1e-16_ohm_m2": 9.5, "ballistic_conductance_1e15_S_m2": {"(001)": 0.813, "(110)": 0.77, "(111)": 0.775, "mean over all planes": 0.79}, "area_of_both_spins_per_A2": 32.2, "mean_speed_1e5_m_s": 8.39, "states_per_eV_and_atom": 0.318}, "RPBE": {"rho_lambda_1e-16_ohm_m2": 9.94, "ballistic_conductance_1e15_S_m2": {"(001)": 0.779, "(110)": 0.734, "(111)": 0.741, "mean over all planes": 0.754}, "area_of_both_spins_per_A2": 30.7, "mean_speed_1e5_m_s": 8.12, "states_per_eV_and_atom": 0.335}, "r²SCAN with spin–orbit coupling": {"rho_lambda_1e-16_ohm_m2": 9.68, "ballistic_conductance_1e15_S_m2": {"(001)": 0.799, "(110)": 0.754, "(111)": 0.762, "mean over all planes": 0.775}, "area_of_both_spins_per_A2": 31.6, "mean_speed_1e5_m_s": 8.74, "states_per_eV_and_atom": 0.304}, "LAK": {"rho_lambda_1e-16_ohm_m2": 9.5, "ballistic_conductance_1e15_S_m2": {"(001)": 0.814, "(110)": 0.769, "(111)": 0.776, "mean over all planes": 0.79}, "area_of_both_spins_per_A2": 32.2, "mean_speed_1e5_m_s": 8.9, "states_per_eV_and_atom": 0.303}, "TASK": {"rho_lambda_1e-16_ohm_m2": 9.75, "ballistic_conductance_1e15_S_m2": {"(001)": 0.794, "(110)": 0.747, "(111)": 0.757, "mean over all planes": 0.769}, "area_of_both_spins_per_A2": 31.3, "mean_speed_1e5_m_s": 9.62, "states_per_eV_and_atom": 0.274}, "HSE06": {"rho_lambda_1e-16_ohm_m2": 9.48, "ballistic_conductance_1e15_S_m2": {"(001)": 0.818, "(110)": 0.769, "(111)": 0.778, "mean over all planes": 0.791}, "area_of_both_spins_per_A2": 32.2, "mean_speed_1e5_m_s": 10.1, "states_per_eV_and_atom": 0.27}}, "mean_rho_lambda": {"range_across_methods_as_percent_of_their_mean": 4.8, "over_copper's_in_the_same_functional": {"r²SCAN": 1.46, "PBEsol": 1.46, "RPBE": 1.44, "r²SCAN with spin–orbit coupling": 1.47, "LAK": 1.44, "TASK": 1.48, "HSE06": 1.44}}, "sheets_in_r²SCAN_at_0_K_with_at_least_1_percent_of_the_area": [{"copies": 1, "form": "open", "percent_of_the_area": 54.0, "mean_speed_1e5_m_s": 8.03}, {"copies": 1, "form": "closed, around holes", "percent_of_the_area": 37.0, "mean_speed_1e5_m_s": 10.4}, {"copies": 3, "form": "closed, around electrons", "percent_of_the_area": 9.6, "mean_speed_1e5_m_s": 7.1}], "percent_of_the_projected_states_within_0.1_eV_of_the_Fermi_level_in_r²SCAN": {"Li s": 7, "Li p": 4, "Rh s": 7, "Rh p": 2, "Rh d": 34, "Al s": 5, "Al p": 41}, "notes_on_the_results": {"doubts": ["In HSE06 the program warned of a possible lower state, with a gap or unpaired spins, though true metals can get that warning too. A search of the primitive cell found none."]}, "run_times": ["r²SCAN relaxation of the crystal, with a search for lower electronic states, in the DFT code (4 atoms): 18 s on 32 vCPUs (AMD EPYC).", "PBEsol relaxation of the crystal, with a search for lower electronic states, in the DFT code (4 atoms): 30 s on 32 vCPUs (Intel Xeon).", "RPBE relaxation of the crystal, with a search for lower electronic states, in the DFT code (4 atoms): 14 s on 32 vCPUs (AMD EPYC).", "r²SCAN Fermi surface, in the DFT code (4 atoms): 22 s on 16 vCPUs (Intel Xeon).", "PBEsol Fermi surface, in the DFT code (4 atoms): 6 s on 16 vCPUs (AMD EPYC).", "RPBE Fermi surface, in the DFT code (4 atoms): 7 s on 16 vCPUs (Intel Xeon 6975P-C).", "r²SCAN with spin–orbit coupling Fermi surface, in the DFT code (4 atoms): 14 s on 16 vCPUs (AMD EPYC).", "LAK Fermi surface, in the DFT code (4 atoms): 13 s on 16 vCPUs (AMD EPYC 9755).", "TASK Fermi surface, in the DFT code (4 atoms): 8 s on 16 vCPUs (Intel Xeon 6975P-C).", "HSE06 Fermi surface, in the DFT code (4 atoms): 16 s on 16 vCPUs (Intel Xeon 6975P-C).", "HSE06 Fermi surface after a search for lower electronic states, in the DFT code (4 atoms): 56 s on 16 vCPUs (AMD EPYC)."]}